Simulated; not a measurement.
{"subject": "Diffusion of H as an interstitial along the (103)[010] symmetric tilt boundary of WSi2 (C11b)", "series": ["Interstitials diffusing along the (103)[010] symmetric tilt boundary of WSi2 (C11b), in which the moving element changes", "Diffusion of H as an interstitial along grain boundaries of WSi2 (C11b), in which the boundary changes"], "method": "Plane-wave PAW r²SCAN, at a cutoff of 510 eV, with no spin–orbit coupling, zero-point energy, tunnelling or entropy. The periodic cell has 210 sites and one defect, 10.1 Å from its images. Its size is fixed, as are the atoms at its second boundary, 14.2 Å away. The perfect crystal's cell has 81 sites, and meshes that are about as dense. The perfect crystal's lowest form was also relaxed in r²SCAN in a cell of 432 sites. That changes its lowest energy by -0.05 eV in r²SCAN, -0.03 eV in PBEsol and -0.03 eV in RPBE, and the segregation energies count from there. The perfect crystal's barriers are still the smaller cell's. A learned potential proposed the defect's forms and the hops between them, some of several atoms at once, within about 4.5 Å of the boundary. An optimiser of ours then relaxed on r²SCAN's forces the forms that might be lowest, and the forms and saddles of the lowest routes, aiming at 0.03 eV/Å, on 4 k-points and with a Gaussian smearing of 0.25 eV. Those runs had no spin. Hops in which atoms pass from site to site in a ring round the cell, or that take an antisite about half its width from the rest of the defect, were left out. Each relaxed hop was traced from end to end, in steps that move no atom by more than about 0.7 Å, so a short one may have no points but its ends and its top. No frequencies were calculated. Each energy is a single point on 19 k-points, with a search for lower electronic states, extrapolated from a smearing of 0.15 eV. There the program solves a few k-points and interpolates to the rest, and the search's trials take a coarser mesh. The other methods are such single points on r²SCAN's deciding structures, on 19 k-points, scaled to their own volume of WSi2: PBEsol (480 eV, lengths × 0.9988) and RPBE (480 eV, lengths × 1.011). Lengths, charges and moments are r²SCAN's. A route is a chain of hops that carries H on without end, at least partly along the named direction, and its migration barrier is its highest point over that defect's lowest form. Each migration barrier counts from the lowest state in its own cell, so where the boundary binds the mover it can have a higher one than the crystal and still carry more.", "known_errors": "In random cases without a gap, a second search, twice as hard and on another potential, changed the easiest direction's value by 0.03 eV on average (2% of the mean value), and by over 0.1 eV in 4 of 32, and the other direction's by 0.02 eV on average (1% of the mean value), and by over 0.1 eV in 3 of 32. In tests, mostly of metals' grain boundaries, a new search in a cell of about twice the area changed the easiest direction's value by 0.15 eV on average (8% of the mean value), and by over 0.1 eV in 7 of 12, and the other direction's by 0.13 eV on average (6% of the mean value), and by over 0.1 eV in 3 of 11. One ordered boundary or interface at 0 K isn't a real one, which is more disordered and has many routes. In MoSi2 and WSi2 a defect's energy can converge slowly with the cell's size. So a weak binding's sign may differ at a lower coverage. ", "lab_check": "Too few measurements could be compared to pass or fail our migration barriers in conducting compounds. The mean error of r²SCAN was 1.56 eV for 3 loosely measured activation energies of guests in films of TiN (205% of their size, with all of ours too high). Such measurements disagree widely, and a film may have open gaps between its grains.", "clean_boundary": {"method": "r²SCAN", "crystal": "C11b", "disorientation_deg": 78.16, "energy_J_m2": 0.89, "excess_volume_A": 0.03, "work_of_separation_J_m2": 4.23, "roomiest_hole_radius_A": 1.75, "roomiest_hole_radius_in_the_bulk_A": 1.74, "repeat_in_coincidence_cells": 1, "found_by": "A search of 1,704 trials on interatomic potentials, ranked by the learned PET-MAD, varied the grains' slide, the boundary's number of atoms and its repeat, at the crystal's composition. r²SCAN relaxed the lowest candidates, and this is the lowest of those that ended soundly, or the simplest that ties with it."}, "in_the_perfect_crystal": [{"defect": "H as an interstitial", "searched": {"PET-MAD": {"starts": 30, "forms": 3, "paths": 79}, "r²SCAN": {"forms": 1, "paths": 2, "further_tops_looked_at": 7}}, "forms": [{"form": "A", "H": {"neighbours_A": {"Si": [1.8, 1.8], "W": [1.85, 1.85]}, "next_atom_beyond_those_A": 2.38, "Voronoi_volume_A3": 7.7, "Bader_charge_e": -0.64}, "over_the_lowest_form_eV": {"r²SCAN": 0.0}}], "main_hops": [{"hop": 1, "between_forms": ["A", "A"], "atoms_that_move_A": [["H", 2.27]], "H_at_the_top": {"neighbours_A": {"Si": [1.62, 1.62], "W": [1.71]}, "next_atom_beyond_those_A": 2.47, "Voronoi_volume_A3": 8.3, "Bader_charge_e": -0.83}, "top_over_its_two_ends_eV": {"r²SCAN": [0.31, 0.31]}, "top_over_the_lowest_form_eV": {"r²SCAN": 0.31}}], "lowest_route_in_any_direction": {"hops_in_a_repeat": 2, "repeat_A": 3.21, "highest_hop": 1, "migration_barrier_eV": {"r²SCAN": 0.31, "PBEsol": 0.37, "RPBE": 0.31}}}], "at_the_boundary": [{"defect": "H as an interstitial", "searched": {"PET-MAD": {"starts": 92, "forms": 27, "paths": 685}, "r²SCAN": {"forms": 9, "paths": 9, "further_tops_looked_at": 38}}, "forms": [{"form": "A", "H": {"height_A": 3.33, "neighbours_A": {"Si": [1.8, 1.83], "W": [1.85, 1.86]}, "next_atom_beyond_those_A": 2.37, "Voronoi_volume_A3": 7.8, "Bader_charge_e": -0.62}, "over_the_lowest_form_eV": {"r²SCAN": 0.0}}, {"form": "B", "H": {"height_A": 3.75, "neighbours_A": {"Si": [1.8, 1.8], "W": [1.84, 1.85]}, "next_atom_beyond_those_A": 2.37, "Voronoi_volume_A3": 7.7, "Bader_charge_e": -0.64}, "over_the_lowest_form_eV": {"r²SCAN": 0.03}}, {"form": "C", "H": {"height_A": 2.36, "neighbours_A": {"Si": [1.81, 1.81], "W": [1.84, 1.86]}, "next_atom_beyond_those_A": 2.37, "Voronoi_volume_A3": 7.7, "Bader_charge_e": -0.64}, "over_the_lowest_form_eV": {"r²SCAN": 0.05}}, {"form": "D", "H": {"height_A": 2.73, "neighbours_A": {"Si": [1.78, 1.81], "W": [1.85, 1.85]}, "next_atom_beyond_those_A": 2.37, "Voronoi_volume_A3": 7.7, "Bader_charge_e": -0.65}, "over_the_lowest_form_eV": {"r²SCAN": 0.05}}, {"form": "E", "H": {"height_A": 4.36, "neighbours_A": {"Si": [1.8, 1.8], "W": [1.85, 1.85]}, "next_atom_beyond_those_A": 2.37, "Voronoi_volume_A3": 7.7, "Bader_charge_e": -0.64}, "over_the_lowest_form_eV": {"r²SCAN": 0.07}}, {"form": "F", "H": {"height_A": 1.48, "neighbours_A": {"Si": [1.71, 1.93], "W": [1.84, 1.84]}, "next_atom_beyond_those_A": 2.42, "Voronoi_volume_A3": 7.7, "Bader_charge_e": -0.65}, "over_the_lowest_form_eV": {"r²SCAN": 0.1}}, {"form": "G", "H": {"height_A": 1.15, "neighbours_A": {"Si": [1.59, 1.72], "W": [1.74]}, "next_atom_beyond_those_A": 2.4, "Voronoi_volume_A3": 8.5, "Bader_charge_e": -0.82}, "over_the_lowest_form_eV": {"r²SCAN": 0.17}}], "main_hops": [{"hop": 1, "between_forms": ["F", "G"], "atoms_that_move_A": [["H", 1.31]], "H_at_the_top": {"height_A": 1.04, "neighbours_A": {"Si": [1.73, 1.88, 1.96], "W": [1.75]}, "next_atom_beyond_those_A": 2.32, "Voronoi_volume_A3": 7.9, "Bader_charge_e": -0.65}, "top_over_its_two_ends_eV": {"r²SCAN": [0.14, 0.07]}, "top_over_the_lowest_form_eV": {"r²SCAN": 0.24}}, {"hop": 2, "between_forms": ["C", "G"], "atoms_that_move_A": [["H", 1.43]], "H_at_the_top": {"height_A": 1.79, "neighbours_A": {"W": [1.74], "Si": [1.8, 1.81, 1.89]}, "next_atom_beyond_those_A": 2.41, "Voronoi_volume_A3": 7.8, "Bader_charge_e": -0.67}, "top_over_its_two_ends_eV": {"r²SCAN": [0.22, 0.1]}, "top_over_the_lowest_form_eV": {"r²SCAN": 0.27}}, {"hop": 3, "between_forms": ["A", "C"], "atoms_that_move_A": [["H", 2.22]], "H_at_the_top": {"height_A": 2.52, "neighbours_A": {"Si": [1.64, 1.64], "W": [1.71]}, "next_atom_beyond_those_A": 2.43, "Voronoi_volume_A3": 8.4, "Bader_charge_e": -0.81}, "top_over_its_two_ends_eV": {"r²SCAN": [0.33, 0.27]}, "top_over_the_lowest_form_eV": {"r²SCAN": 0.33}}, {"hop": 4, "between_forms": ["A", "E"], "atoms_that_move_A": [["H", 2.3]], "H_at_the_top": {"height_A": 3.35, "neighbours_A": {"Si": [1.63, 1.63], "W": [1.71]}, "next_atom_beyond_those_A": 2.37, "Voronoi_volume_A3": 8.4, "Bader_charge_e": -0.82}, "top_over_its_two_ends_eV": {"r²SCAN": [0.34, 0.27]}, "top_over_the_lowest_form_eV": {"r²SCAN": 0.34}}, {"hop": 5, "between_forms": ["F", "D"], "atoms_that_move_A": [["H", 1.74]], "H_at_the_top": {"height_A": 2.51, "neighbours_A": {"Si": [1.71, 1.86], "W": [1.76, 1.76]}, "next_atom_beyond_those_A": 2.51, "Voronoi_volume_A3": 7.9, "Bader_charge_e": -0.7}, "top_over_its_two_ends_eV": {"r²SCAN": [0.37, 0.41]}, "top_over_the_lowest_form_eV": {"r²SCAN": 0.47}}, {"hop": 6, "between_forms": ["D", "E"], "atoms_that_move_A": [["H", 2.09]], "H_at_the_top": {"height_A": 3.02, "neighbours_A": {"Si": [1.56, 1.57]}, "next_atom_beyond_those_A": 2.22, "Voronoi_volume_A3": 8.5, "Bader_charge_e": -0.77}, "top_over_its_two_ends_eV": {"r²SCAN": [0.67, 0.66]}, "top_over_the_lowest_form_eV": {"r²SCAN": 0.72}}], "lowest_route_along_[010]": {"hops_in_a_repeat": 4, "repeat_A": {"[010]": 3.21, "[-301]": 0.0}, "highest_hop": 2, "migration_barrier_eV": {"r²SCAN": 0.27, "PBEsol": 0.25, "RPBE": 0.25}}, "lowest_route_along_[-301]": {"hops_in_a_repeat": 6, "repeat_A": {"[010]": 4.82, "[-301]": 6.2}, "highest_hop": 6, "migration_barrier_eV": {"r²SCAN": 0.72, "PBEsol": 0.79, "RPBE": 0.73}}}], "result": {"in the perfect crystal": {"migration_barrier_eV": {"r²SCAN": 0.31, "PBEsol": 0.37, "RPBE": 0.31}}, "along [010]": {"migration_barrier_eV": {"r²SCAN": 0.27, "PBEsol": 0.25, "RPBE": 0.25}}, "along [-301]": {"migration_barrier_eV": {"r²SCAN": 0.72, "PBEsol": 0.79, "RPBE": 0.73}}, "segregation_energy_eV_negative_if_bound": {"r²SCAN": -0.07, "PBEsol": -0.15, "RPBE": -0.18}, "easiest_top_over_the_lowest_state_in_the_perfect_crystal_eV": {"r²SCAN": 0.2, "PBEsol": 0.1, "RPBE": 0.06}, "easiest_direction_less_the_perfect_crystal_eV": {"r²SCAN": -0.04, "PBEsol": -0.12, "RPBE": -0.07}, "agreement": "In PBEsol and RPBE the migration barrier is lower along the boundary. In r²SCAN the difference is within 0.05 eV of zero. They span 0.08 eV, or 67% of the largest.", "with_the_segregation_energy_counted": {"about": "That difference plus the segregation energy is the change in the activation energy of the flux that this defect carries, while it's dilute and in equilibrium with the perfect crystal. A strongly bound one soon fills its sites, and then gains less. Another defect may carry more.", "easiest_direction_less_the_perfect_crystal_eV": {"r²SCAN": -0.11, "PBEsol": -0.27, "RPBE": -0.25}, "agreement": "The methods agree on the sign. In r²SCAN, PBEsol and RPBE that flux has a lower activation energy along the boundary. They span 0.16 eV, or 59% of the largest."}, "log10_rates": {"about": "The common logarithm of (kT/h) exp(−E/kT), per second, with that migration barrier as E. The prefactor is assumed, and entropies and correlation are left out, so it may be off by a few powers of ten. It's for a defect that is already there.", "at_100_C": {"easiest direction": {"r²SCAN": 9.2, "PBEsol": 9.5, "RPBE": 9.5, "spread": 0.3}, "perfect crystal": {"r²SCAN": 8.7, "PBEsol": 7.9, "RPBE": 8.7, "spread": 0.8}}, "at_400_C": {"easiest direction": {"r²SCAN": 11.1, "PBEsol": 11.3, "RPBE": 11.3, "spread": 0.2}, "perfect crystal": {"r²SCAN": 10.8, "PBEsol": 10.4, "RPBE": 10.8, "spread": 0.4}}}}, "structures": {"of": "H as an interstitial, at the boundary, relaxed in r²SCAN", "cell_A": [[8.029, -6.1993, 0.0], [8.029, 6.1993, 0.0], [0.0, 0.0, 28.3494]], "boundary_at_z_A": 14.17, "symbols": "Si W Si Si W Si Si W Si Si W Si Si W Si Si Si W Si W Si Si W Si Si W Si Si W Si W Si Si Si W Si Si Si W Si W Si Si W Si Si W Si Si W Si W Si Si Si Si W Si W Si Si W Si Si W Si Si W Si W Si Si Si W Si Si Si W Si W Si Si W Si Si W Si Si W Si W Si Si Si Si W Si W Si Si W Si Si W Si Si W Si W Si Si Si W Si Si Si W Si W Si Si W Si Si W Si Si W Si W Si Si Si Si W Si W Si Si W Si Si W Si Si W Si W Si Si Si W Si Si Si W Si W Si Si W Si Si W Si Si W Si W Si Si Si Si W Si W Si Si W Si Si W Si Si W Si W Si Si Si W Si Si Si W Si W Si Si W Si Si W Si Si W Si W Si Si H", "lowest_form_A": [[0.0, 0.5, 0.0], [1.61, 2.52, 0.0], [0.0, 4.56, 0.0], [3.21, 0.5, 0.0], [4.82, 2.52, 0.0], [3.21, 4.56, 0.0], [6.42, 0.5, 0.0], [8.03, 2.52, 0.0], [6.42, 4.56, 0.0], [9.64, 0.5, 0.0], [11.24, 2.52, 0.0], [9.64, 4.56, 0.0], [12.85, 0.5, 0.0], [14.45, 2.52, 0.0], [12.85, 4.56, 0.0], [1.61, 4.18, 2.02], [0.0, 2.09, 2.03], [1.61, 0.03, 2.04], [1.61, 5.8, 4.05], [0.0, 3.74, 4.05], [1.61, 1.69, 4.06], [1.61, 3.31, 6.06], [0.0, 1.25, 6.07], [0.0, 5.39, 6.08], [1.6, 0.82, 8.08], [1.61, 4.96, 8.09], [-0.0, 2.9, 8.1], [-0.0, 4.52, 10.1], [1.6, 2.47, 10.12], [-0.0, 0.41, 10.12], [0.0, 6.18, 12.12], [1.6, 4.12, 12.14], [0.0, 2.04, 12.14], [1.61, 5.72, 14.17], [0.0, 3.69, 14.18], [1.6, 1.64, 14.17], [-0.0, 2.04, 16.2], [1.61, 4.12, 16.2], [0.0, 6.18, 16.23], [0.02, 0.43, 18.23], [1.61, 2.47, 18.23], [0.0, 4.52, 18.24], [0.0, 2.9, 20.24], [1.61, 4.96, 20.26], [1.61, 0.82, 20.27], [0.0, 5.39, 22.27], [0.0, 1.25, 22.27], [1.6, 3.32, 22.29], [1.61, 1.69, 24.29], [0.0, 3.75, 24.3], [1.6, 5.8, 24.3], [1.6, 0.03, 26.31], [0.0, 2.09, 26.32], [1.61, 4.18, 26.33], [4.82, 4.18, 2.02], [3.21, 2.09, 2.03], [4.82, 0.03, 2.04], [4.82, 5.8, 4.05], [3.21, 3.74, 4.05], [4.82, 1.69, 4.06], [4.82, 3.31, 6.06], [3.21, 1.25, 6.07], [3.21, 5.39, 6.08], [4.82, 0.82, 8.08], [4.82, 4.96, 8.09], [3.21, 2.9, 8.1], [3.21, 4.52, 10.1], [4.82, 2.46, 10.12], [3.21, 0.41, 10.12], [3.21, 6.18, 12.12], [4.82, 4.12, 12.14], [3.2, 2.04, 12.13], [4.82, 5.72, 14.17], [3.21, 3.69, 14.17], [4.79, 1.63, 14.14], [3.21, 2.03, 16.2], [4.79, 4.13, 16.19], [3.21, 6.18, 16.22], [3.21, 0.4, 18.23], [4.81, 2.46, 18.24], [3.21, 4.53, 18.24], [3.21, 2.9, 20.25], [4.82, 4.96, 20.26], [4.82, 0.82, 20.27], [3.21, 5.4, 22.27], [3.21, 1.25, 22.28], [4.82, 3.32, 22.29], [4.82, 1.69, 24.29], [3.21, 3.75, 24.3], [4.82, 5.8, 24.3], [4.82, 0.03, 26.31], [3.21, 2.09, 26.32], [4.82, 4.18, 26.33], [8.03, 4.18, 2.02], [6.42, 2.09, 2.03], [8.03, 0.03, 2.04], [8.03, 5.8, 4.05], [6.42, 3.74, 4.05], [8.03, 1.69, 4.06], [8.03, 3.31, 6.06], [6.42, 1.25, 6.07], [6.42, 5.39, 6.08], [8.03, 0.82, 8.08], [8.03, 4.96, 8.09], [6.42, 2.9, 8.1], [6.42, 4.52, 10.1], [8.03, 2.46, 10.12], [6.42, 0.41, 10.12], [6.42, 6.18, 12.13], [8.03, 4.12, 12.14], [6.42, 2.03, 12.14], [8.03, 5.72, 14.17], [6.42, 3.68, 14.18], [8.06, 1.63, 14.14], [6.42, 1.94, 16.05], [8.05, 4.13, 16.19], [6.42, 6.18, 16.23], [6.42, 0.39, 18.23], [8.04, 2.46, 18.24], [6.42, 4.65, 18.3], [6.42, 2.9, 20.26], [8.03, 4.96, 20.26], [8.03, 0.82, 20.27], [6.42, 5.4, 22.27], [6.42, 1.25, 22.28], [8.03, 3.32, 22.29], [8.03, 1.69, 24.29], [6.42, 3.75, 24.3], [8.03, 5.8, 24.3], [8.03, 0.03, 26.31], [6.42, 2.09, 26.32], [8.03, 4.18, 26.33], [11.24, 4.18, 2.02], [9.64, 2.09, 2.03], [11.24, 0.03, 2.04], [11.24, 5.8, 4.05], [9.64, 3.74, 4.05], [11.24, 1.69, 4.06], [11.24, 3.31, 6.06], [9.64, 1.25, 6.07], [9.64, 5.39, 6.08], [11.24, 0.82, 8.08], [11.24, 4.96, 8.09], [9.64, 2.9, 8.1], [9.63, 4.52, 10.1], [11.24, 2.46, 10.12], [9.64, 0.41, 10.12], [9.63, 6.18, 12.12], [11.24, 4.12, 12.14], [9.64, 2.04, 12.13], [11.24, 5.72, 14.17], [9.64, 3.69, 14.17], [11.24, 1.64, 14.17], [9.64, 2.03, 16.2], [11.24, 4.12, 16.2], [9.64, 6.18, 16.22], [9.64, 0.4, 18.23], [11.24, 2.47, 18.23], [9.64, 4.53, 18.24], [9.64, 2.9, 20.25], [11.24, 4.96, 20.26], [11.24, 0.82, 20.27], [9.64, 5.4, 22.27], [9.63, 1.25, 22.28], [11.24, 3.32, 22.29], [11.24, 1.69, 24.29], [9.64, 3.75, 24.3], [11.24, 5.8, 24.3], [11.24, 0.03, 26.31], [9.64, 2.09, 26.32], [11.24, 4.18, 26.33], [14.45, 4.18, 2.02], [12.85, 2.09, 2.03], [14.45, 0.03, 2.04], [14.45, 5.8, 4.05], [12.85, 3.74, 4.05], [14.45, 1.69, 4.06], [14.45, 3.31, 6.06], [12.85, 1.25, 6.07], [12.85, 5.39, 6.08], [14.45, 0.82, 8.08], [14.45, 4.96, 8.09], [12.85, 2.9, 8.1], [12.85, 4.52, 10.1], [14.45, 2.46, 10.12], [12.85, 0.41, 10.12], [12.84, 6.18, 12.12], [14.45, 4.12, 12.14], [12.85, 2.04, 12.14], [14.45, 5.71, 14.16], [12.85, 3.69, 14.18], [14.45, 1.64, 14.17], [12.85, 2.04, 16.2], [14.45, 4.12, 16.2], [12.84, 6.18, 16.23], [12.82, 0.43, 18.23], [14.45, 2.47, 18.23], [12.84, 4.52, 18.24], [12.84, 2.9, 20.24], [14.45, 4.96, 20.26], [14.45, 0.83, 20.27], [12.85, 5.39, 22.27], [12.84, 1.25, 22.27], [14.45, 3.32, 22.29], [14.45, 1.69, 24.29], [12.85, 3.75, 24.3], [14.45, 5.8, 24.3], [14.45, 0.03, 26.31], [12.85, 2.09, 26.32], [14.45, 4.18, 26.33], [6.42, 3.0, 17.5]], "top_of_the_easiest_route_A": [[0.0, 0.5, 0.0], [1.61, 2.52, 0.0], [0.0, 4.56, 0.0], [3.21, 0.5, 0.0], [4.82, 2.52, 0.0], [3.21, 4.56, 0.0], [6.42, 0.5, 0.0], [8.03, 2.52, 0.0], [6.42, 4.56, 0.0], [9.64, 0.5, 0.0], [11.24, 2.52, 0.0], [9.64, 4.56, 0.0], [12.85, 0.5, 0.0], [14.45, 2.52, 0.0], [12.85, 4.56, 0.0], [1.61, 4.18, 2.02], [0.0, 2.09, 2.03], [1.61, 0.03, 2.04], [1.61, 5.8, 4.05], [0.0, 3.75, 4.05], [1.61, 1.69, 4.06], [1.61, 3.31, 6.06], [0.0, 1.25, 6.07], [0.0, 5.39, 6.08], [1.61, 0.82, 8.08], [1.61, 4.96, 8.09], [0.0, 2.9, 8.1], [0.0, 4.52, 10.1], [1.61, 2.46, 10.12], [0.0, 0.41, 10.12], [-0.0, 6.18, 12.12], [1.6, 4.12, 12.14], [0.0, 2.04, 12.14], [1.61, 5.72, 14.17], [0.0, 3.7, 14.18], [1.6, 1.64, 14.17], [0.01, 2.03, 16.2], [1.6, 4.11, 16.2], [0.01, 6.19, 16.23], [0.0, 0.41, 18.23], [1.6, 2.46, 18.23], [0.0, 4.53, 18.25], [0.01, 2.9, 20.25], [1.61, 4.96, 20.26], [1.61, 0.82, 20.27], [0.0, 5.39, 22.27], [0.0, 1.25, 22.28], [1.61, 3.32, 22.29], [1.61, 1.69, 24.29], [0.0, 3.75, 24.3], [1.6, 5.8, 24.3], [1.6, 0.03, 26.31], [0.0, 2.09, 26.32], [1.6, 4.18, 26.33], [4.82, 4.18, 2.02], [3.21, 2.09, 2.03], [4.82, 0.03, 2.04], [4.82, 5.8, 4.05], [3.21, 3.75, 4.05], [4.82, 1.69, 4.06], [4.82, 3.31, 6.06], [3.21, 1.25, 6.07], [3.21, 5.39, 6.08], [4.82, 0.82, 8.08], [4.82, 4.96, 8.09], [3.21, 2.9, 8.1], [3.21, 4.52, 10.1], [4.82, 2.46, 10.12], [3.21, 0.41, 10.12], [3.21, 6.18, 12.11], [4.82, 4.12, 12.14], [3.21, 2.04, 12.14], [4.82, 5.72, 14.17], [3.21, 3.7, 14.18], [4.82, 1.64, 14.17], [3.21, 2.04, 16.2], [4.82, 4.11, 16.2], [3.21, 6.16, 16.24], [3.21, 0.41, 18.23], [4.82, 2.46, 18.23], [3.21, 4.51, 18.25], [3.21, 2.9, 20.25], [4.82, 4.96, 20.26], [4.82, 0.82, 20.27], [3.21, 5.4, 22.27], [3.21, 1.25, 22.28], [4.82, 3.32, 22.29], [4.82, 1.69, 24.29], [3.21, 3.75, 24.3], [4.82, 5.8, 24.3], [4.82, 0.03, 26.31], [3.21, 2.09, 26.32], [4.82, 4.18, 26.33], [8.03, 4.18, 2.02], [6.42, 2.09, 2.03], [8.03, 0.03, 2.04], [8.03, 5.8, 4.05], [6.42, 3.75, 4.05], [8.03, 1.69, 4.06], [8.03, 3.31, 6.06], [6.42, 1.25, 6.07], [6.42, 5.39, 6.08], [8.03, 0.82, 8.08], [8.03, 4.96, 8.09], [6.42, 2.9, 8.1], [6.42, 4.52, 10.1], [8.03, 2.46, 10.11], [6.42, 0.41, 10.12], [6.43, 6.18, 12.12], [8.03, 4.12, 12.14], [6.42, 2.04, 12.14], [8.03, 5.72, 14.17], [6.42, 3.7, 14.18], [8.03, 1.63, 14.16], [6.42, 2.03, 16.2], [8.01, 4.14, 16.21], [6.42, 6.19, 16.23], [6.42, 0.41, 18.23], [8.02, 2.47, 18.24], [6.42, 4.53, 18.25], [6.42, 2.9, 20.25], [8.03, 4.96, 20.26], [8.03, 0.82, 20.27], [6.42, 5.39, 22.27], [6.42, 1.25, 22.28], [8.03, 3.32, 22.29], [8.03, 1.69, 24.29], [6.42, 3.75, 24.3], [8.03, 5.8, 24.3], [8.03, 0.03, 26.31], [6.42, 2.09, 26.32], [8.03, 4.18, 26.33], [11.24, 4.18, 2.02], [9.64, 2.09, 2.03], [11.24, 0.03, 2.04], [11.24, 5.8, 4.05], [9.64, 3.75, 4.05], [11.24, 1.69, 4.06], [11.24, 3.31, 6.06], [9.64, 1.25, 6.07], [9.64, 5.39, 6.08], [11.24, 0.82, 8.08], [11.24, 4.96, 8.09], [9.64, 2.9, 8.1], [9.63, 4.53, 10.1], [11.24, 2.46, 10.11], [9.63, 0.41, 10.11], [9.64, 6.18, 12.12], [11.24, 4.12, 12.14], [9.62, 2.04, 12.12], [11.24, 5.71, 14.17], [9.63, 3.68, 14.18], [11.24, 1.65, 14.08], [9.5, 2.08, 16.22], [11.24, 4.13, 16.21], [9.63, 6.18, 16.22], [9.63, 0.41, 18.24], [11.24, 2.47, 18.24], [9.64, 4.53, 18.25], [9.64, 2.9, 20.25], [11.24, 4.96, 20.26], [11.24, 0.82, 20.27], [9.63, 5.39, 22.27], [9.63, 1.25, 22.28], [11.24, 3.32, 22.29], [11.24, 1.69, 24.29], [9.63, 3.75, 24.3], [11.24, 5.8, 24.3], [11.24, 0.03, 26.31], [9.64, 2.09, 26.32], [11.24, 4.18, 26.33], [14.45, 4.18, 2.02], [12.85, 2.09, 2.03], [14.45, 0.03, 2.04], [14.45, 5.8, 4.05], [12.85, 3.75, 4.05], [14.45, 1.69, 4.06], [14.45, 3.31, 6.06], [12.85, 1.25, 6.07], [12.85, 5.39, 6.08], [14.45, 0.82, 8.08], [14.45, 4.96, 8.09], [12.85, 2.9, 8.1], [12.85, 4.53, 10.1], [14.45, 2.46, 10.11], [12.85, 0.41, 10.11], [12.84, 6.18, 12.12], [14.45, 4.12, 12.14], [12.86, 2.04, 12.12], [14.45, 5.72, 14.17], [12.85, 3.68, 14.18], [14.45, 1.63, 14.16], [12.98, 2.08, 16.22], [14.47, 4.14, 16.21], [12.85, 6.18, 16.22], [12.85, 0.41, 18.24], [14.46, 2.47, 18.24], [12.85, 4.53, 18.25], [12.84, 2.9, 20.25], [14.45, 4.96, 20.26], [14.45, 0.82, 20.27], [12.85, 5.39, 22.27], [12.85, 1.25, 22.28], [14.45, 3.32, 22.29], [14.45, 1.69, 24.29], [12.85, 3.75, 24.3], [14.45, 5.8, 24.3], [14.45, 0.03, 26.31], [12.85, 2.09, 26.32], [14.45, 4.18, 26.33], [11.24, 1.68, 15.96]]}, "run_times": ["search for forms and paths on the learned potential PET-MAD (211 atoms): 10,634 s on 16 vCPUs (AMD EPYC).", "r²SCAN relaxations of forms, paths and saddles in the DFT code, 42 runs (211 atoms): 61 to 2,631 s each on 16 vCPUs (AMD EPYC, Intel Xeon).", "search for forms and paths on the learned potential PET-MAD, 16 runs (82 to 211 atoms): 20 to 3,888 s each on 8 vCPUs (AMD EPYC, Intel Xeon).", "r²SCAN single point, with a search for lower electronic states, in the DFT code, 16 runs (210 to 433 atoms): 40 to 78 s each on one H100.", "PBEsol stresses of the perfect crystal, for its lattice, in the DFT code (3 atoms): 22 s on 16 vCPUs (AMD EPYC).", "PBEsol single point, with a search for lower electronic states, in the DFT code, 7 runs (211 to 433 atoms): 24 to 39 s each on one H100.", "RPBE stresses of the perfect crystal, for its lattice, in the DFT code (3 atoms): 25 s on 16 vCPUs (AMD EPYC).", "RPBE single point, with a search for lower electronic states, in the DFT code, 7 runs (211 to 433 atoms): 26 to 43 s each on one H100.", "r²SCAN single point, with a search for lower electronic states, in the DFT code, in which at least one calculation stopped for want of memory: 138 s on 16 vCPUs (AMD EPYC).", "PBEsol single point, with a search for lower electronic states, in the DFT code (210 atoms): 353 s on 16 vCPUs (AMD EPYC).", "RPBE single point, with a search for lower electronic states, in the DFT code (210 atoms): 600 s on 16 vCPUs (Intel Xeon).", "r²SCAN relaxations of forms, paths and saddles in the DFT code, 6 runs (82 atoms): 180 to 2,730 s each on 8 vCPUs (AMD EPYC, Intel Xeon).", "r²SCAN single point, with a search for lower electronic states, in the DFT code, 4 runs (81 to 82 atoms): 246 to 938 s each on 8 vCPUs (AMD EPYC, Intel Xeon).", "PBEsol single point, with a search for lower electronic states, in the DFT code, 4 runs (81 to 82 atoms): 121 to 392 s each on 8 vCPUs (AMD EPYC, Intel Xeon).", "RPBE single point, with a search for lower electronic states, in the DFT code, 4 runs (81 to 82 atoms): 132 to 433 s each on 8 vCPUs (AMD EPYC, Intel Xeon).", "r²SCAN relaxation (82 atoms): 124 s on 8 vCPUs (Intel Xeon).", "r²SCAN relaxation (433 atoms): 22 s on one H100."]}